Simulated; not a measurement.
{"title": "Native point defects in Pd2Al3", "crystal": {"formula": "Pd2Al3", "structure": "D513", "space group": "P-3m1 (164)", "r²SCAN conventional cell's edges in Å, and its angles": [4.218, 4.218, 5.162, 90.0, 90.0, 119.999]}, "method": "Plane-wave PAW DFT in our DFT code, in a periodic cell of 135 sites, at the perfect crystal's lattice at 0 K, with no spin–orbit coupling or zero-point energy. The learned potential PET-MAD proposed the starting structures, and gives none of the values. Structures and vibrations are r²SCAN's, without spin, with 0.25 eV of Gaussian smearing and k-points about 0.25 Å⁻¹ apart. Energies are single points on an interpolated mesh that is three times as fine, extrapolated from 0.15 eV of smearing to none, each with a search for lower electronic and magnetic states at 0.41 Å⁻¹. PBEsol and RPBE take those structures, scaled to their own volumes of the crystal. The smooth cutoff's middle is 390 eV in r²SCAN and 360 eV in the others. Each energy is corrected to zero pressure, by r²SCAN's stress and bulk modulus. The vibrations of 2 higher forms were run separately, in 12 minutes on an H100, and aren't among its listed runs.", "lab_check": "This method missed its lab check. The main method differed from the measured values of 12 energies of vacancies' formation and migration by 12% on average; 5 elements' activation energies of self-diffusion by 3% on average; 5 elements' diffusion coefficients at high temperatures by a factor of 6.9 on average (all too low); 7 tracers' activation energies in compounds by 27% on average (5 too high); and 4 tracers' diffusion coefficients in compounds by a factor of 110 on average (all too low). Those are in Al, Co, Cu, Mo, MoSi2, Ni2Si, Ni3Al, NiAl, TiAl and W, and we found no firm value for Ru, Rh or Ir. Only the compounds' tracers were outside our limits. Compounds were taken as exactly stoichiometric, though a slight excess of one element can move their energies by more than these misses.", "our_tests": "In r²SCAN, in five or six crystals of high symmetry, cells of over twice the size moved 24 single defects' formation energies by 2% on average (0.13 eV at most), and 10 vacancies' barriers by 2% (0.08 eV). One of those cells' 9 searches for an interstitial missed its lowest form, by 0.2 eV. Denser k-points moved such energies by under 1% on average, and prefactors by up to threefold. A second search, on another potential, repeated 20 of 20 defects' barriers, and VASP's single points differed on 13 by under 1% on average (0.04 eV at most). A search can still miss a lower form or route. ", "about": "Defects are dilute and in equilibrium, which a real film may be far from at 400 °C or less. All methods take their entropies from r²SCAN's classical harmonic vibrations, with any under 1.0 THz raised to that, and with an even thermal expansion to first order. Electrons' and spins' entropies are left out. A compound's formation energies are effective ones: the slope of the Arrhenius plot of a defect's number at 300 °C, at a fixed composition, which is about zero for the defect that holds an excess. An excess of either element is held in solution, though a real crystal may shed it as another phase. Lengths are in Å, volumes in Å³, charges in e and moments in μB. Directions have three indices. Bader charges are rough, and are left out where the program found their basins unstable.", "search": "Each unlike site's vacancy or antisite was shaken, and an extra atom was tried in the holes and as dumbbells. DFT relaxed the lowest few of each. A compound's vacancy may fall lower by taking in an atom of the other element, which isn't sought here.", "supercell": [[12.6537, 0.0, 0.0], [-6.3268, 10.9584, 0.0], [0.0, 0.0, 15.4867]], "perfect crystal, in r²SCAN": {"Al": {"mean Bader charge": 1.81, "mean Bader volume": 7.67}, "Pd": {"mean Bader charge": -2.72, "mean Bader volume": 28.27}}, "sets of far-apart defects that keep the composition, eV": {"the vacancies of one formula unit": {"r²SCAN": 8.07, "PBEsol": 8.21, "RPBE": 6.87}, "one antisite of each kind": {"r²SCAN": 3.02, "PBEsol": 2.89, "RPBE": 2.62}, "Pd's vacancy and interstitial": {"r²SCAN": 1.67, "PBEsol": 1.45, "RPBE": 1.41}, "Al's vacancy and interstitial": {"r²SCAN": 2.6, "PBEsol": 2.56, "RPBE": 2.22}}, "defects": [{"defect": "Al vacancy", "stoichiometric": {"effective formation energy, eV": {"r²SCAN": 1.98, "PBEsol": 2.09, "RPBE": 1.69}, "log10 of its share of the sites at 400 °C": {"r²SCAN": -14.7, "PBEsol": -15.6, "RPBE": -12.6}}, "0.2 at.% more Al": {"effective formation energy, eV": {"r²SCAN": 2.21, "PBEsol": 2.34, "RPBE": 1.89}, "log10 of its share of the sites at 400 °C": {"r²SCAN": -15.4, "PBEsol": -16.0, "RPBE": -12.9}}, "0.2 at.% more Pd": {"effective formation energy, eV": {"r²SCAN": 1.58, "PBEsol": 1.78, "RPBE": 1.35}, "log10 of its share of the sites at 400 °C": {"r²SCAN": -13.8, "PBEsol": -15.2, "RPBE": -12.1}}, "r²SCAN relaxation volume": -5.4, "in r²SCAN": {"parts": [{"part": "Al vacancy", "site's multiplicity and symmetry": "1, -3m.", "neighbours": {"Pd": "6 at 2.56", "Al": "6 at 3.00"}, "neighbours in the perfect cell": {"Pd": "6 at 2.57", "Al": "6 at 3.05"}, "neighbours' mean Bader charges": {"Pd": -2.47, "Al": 1.74}}]}, "structure": {"elements, in order": "Al80Pd54", "positions": [[0.0, 2.4272, 3.3276], [2.0717, 1.1961, 1.8078], [-0.0001, 0.0, 5.1739], [0.0, 2.4339, 8.497], [2.1077, 1.217, 6.9898], [0.0, 0.0, 10.3128], [0.0, 2.3919, 13.679], [2.1021, 1.2137, 12.159], [-2.1005, 3.6381, 0.0001], [-2.1049, 6.0904, 3.3273], [0.0, 4.8387, 1.8174], [-2.1086, 3.6511, 5.1563], [-2.1082, 6.0885, 8.4957], [-0.0001, 4.8677, 6.988], [-2.1076, 3.6516, 10.3305], [-2.107, 6.0891, 13.6538], [0.0, 4.8551, 12.1541], [-4.2263, 7.3203, -0.0001], [-4.2249, 9.7449, 3.3275], [-2.1364, 8.5392, 1.8173], [-4.2193, 7.3069, 5.1562], [-4.2191, 9.7416, 8.4968], [-2.1115, 8.5247, 6.9879], [-4.2183, 7.3075, 10.3304], [-4.255, 9.7625, 13.6787], [-2.1222, 8.5308, 12.1539], [4.201, 0.0, -0.0002], [4.2047, 2.4276, 3.3327], [6.3269, 1.2198, 1.8329], [4.2161, 0.0006, 5.1562], [4.2155, 2.4339, 8.4987], [6.3268, 1.2185, 6.991], [4.2162, -0.0005, 10.3304], [4.1906, 2.4194, 13.6692], [6.3269, 1.2223, 12.1593], [2.1005, 3.6381, 0.0], [2.1049, 6.0903, 3.3273], [4.2199, 4.8692, 1.8329], [2.1085, 3.6511, 5.1563], [2.1082, 6.0884, 8.4957], [4.2186, 4.8701, 6.991], [2.1077, 3.6516, 10.3304], [2.107, 6.0891, 13.6538], [4.2219, 4.8681, 12.1594], [0.0001, 7.3056, 0.0193], [-0.0001, 9.7361, 3.3273], [2.1363, 8.5391, 1.8174], [-0.0001, 7.3056, 5.1585], [0.0, 9.74, 8.4957], [2.1113, 8.5246, 6.988], [0.0, 7.3056, 10.34], [0.0, 9.7387, 13.6538], [2.1222, 8.5309, 12.154], [8.4527, 0.0, 0.0002], [8.4489, 2.4276, 3.3329], [10.5819, 1.1962, 1.8079], [8.4375, 0.0005, 5.1563], [8.4383, 2.4339, 8.4988], [10.5459, 1.217, 6.9899], [8.4376, -0.0005, 10.3305], [8.4633, 2.4194, 13.6694], [10.5517, 1.2136, 12.1592], [6.3269, 3.6528, -0.0193], [6.3268, 6.1034, 3.3326], [8.434, 4.8693, 1.8329], [6.3268, 3.6529, 5.1467], [6.3269, 6.0909, 8.4987], [8.435, 4.8701, 6.991], [6.3269, 3.6529, 10.3282], [6.3269, 6.1196, 13.6692], [8.4318, 4.8681, 12.1594], [4.2264, 7.3203, 0.0], [4.2247, 9.7449, 3.3277], [6.3269, 8.5666, 1.8076], [4.2191, 7.3069, 5.1563], [4.2191, 9.7415, 8.4969], [6.3268, 8.5247, 6.9897], [4.2183, 7.3074, 10.3304], [4.2553, 9.7625, 13.6789], [6.3269, 8.5313, 12.1589], [-0.0001, 2.4261, 0.815], [2.1056, 1.2158, 4.3477], [-0.0001, 2.436, 5.9727], [2.1096, 1.218, 9.5141], [0.0001, 2.4315, 11.1391], [2.1014, 1.2133, 14.6716], [-2.1117, 6.0865, 0.8123], [-0.0001, 4.8697, 4.3464], [-2.1076, 6.0889, 5.9739], [0.0, 4.8703, 9.5094], [-2.1102, 6.0873, 11.1335], [-0.0001, 4.8842, 14.667], [-4.226, 9.7456, 0.8151], [-2.1096, 8.5236, 4.3464], [-4.2173, 9.7405, 5.9724], [-2.1091, 8.5234, 9.5093], [-4.2212, 9.7428, 11.1389], [-2.097, 8.5163, 14.6667], [4.23, 2.4419, 0.8198], [6.3268, 1.2161, 4.3533], [4.2177, 2.4352, 5.9773], [6.3269, 1.2193, 9.5128], [4.2173, 2.4349, 11.1402], [6.327, 1.2144, 14.6743], [2.1119, 6.0863, 0.8123], [4.2166, 4.8712, 4.3533], [2.1074, 6.0889, 5.9739], [4.2194, 4.8696, 9.5128], [2.1103, 6.0873, 11.1335], [4.2152, 4.872, 14.6744], [-0.0002, 9.7442, 0.8122], [2.1095, 8.5236, 4.3464], [-0.0001, 9.7392, 5.9739], [2.1091, 8.5233, 9.5094], [0.0, 9.7424, 11.1335], [2.097, 8.5164, 14.667], [8.4237, 2.4421, 0.82], [10.548, 1.2157, 4.3478], [8.4359, 2.4351, 5.9774], [10.5442, 1.218, 9.5142], [8.4365, 2.4349, 11.1404], [10.5524, 1.213, 14.6717], [6.327, 6.0741, 0.8196], [8.437, 4.8712, 4.3532], [6.3268, 6.0883, 5.9773], [8.4344, 4.8697, 9.5129], [6.3268, 6.0888, 11.1403], [8.4387, 4.872, 14.6745], [4.226, 9.7457, 0.8152], [6.3267, 8.5271, 4.3477], [4.2171, 9.7405, 5.9727], [6.3269, 8.5226, 9.514], [4.2213, 9.7427, 11.1388], [6.3269, 8.5327, 14.6714]]}}, {"defect": "Al vacancy", "stoichiometric": {"effective formation energy, eV": {"r²SCAN": 2.38, "PBEsol": 2.41, "RPBE": 2.06}, "log10 of its share of the sites at 400 °C": {"r²SCAN": -16.9, "PBEsol": -17.1, "RPBE": -14.5}}, "0.2 at.% more Al": {"effective formation energy, eV": {"r²SCAN": 2.61, "PBEsol": 2.66, "RPBE": 2.26}, "log10 of its share of the sites at 400 °C": {"r²SCAN": -17.5, "PBEsol": -17.5, "RPBE": -14.9}}, "0.2 at.% more Pd": {"effective formation energy, eV": {"r²SCAN": 1.98, "PBEsol": 2.1, "RPBE": 1.73}, "log10 of its share of the sites at 400 °C": {"r²SCAN": -15.9, "PBEsol": -16.7, "RPBE": -14.0}}, "r²SCAN relaxation volume": -2.9, "in r²SCAN": {"parts": [{"part": "Al vacancy", "site's multiplicity and symmetry": "2, 3m.", "neighbours": {"Pd": "1 at 2.61, 1 at 2.64, 3 at 2.70", "Al": "3 at 2.74, 3 at 2.95"}, "neighbours in the perfect cell": {"Pd": "1 at 2.52, 4 at 2.64", "Al": "3 at 2.86, 3 at 3.05"}, "neighbours' mean Bader charges": {"Pd": -2.56, "Al": 1.74}}]}}, {"defect": "Pd vacancy", "stoichiometric": {"effective formation energy, eV": {"r²SCAN": 1.07, "PBEsol": 0.97, "RPBE": 0.9}, "log10 of its share of the sites at 400 °C": {"r²SCAN": -8.0, "PBEsol": -7.2, "RPBE": -6.7}}, "0.2 at.% more Al": {"effective formation energy, eV": {"r²SCAN": 0.72, "PBEsol": 0.6, "RPBE": 0.6}, "log10 of its share of the sites at 400 °C": {"r²SCAN": -7.0, "PBEsol": -6.7, "RPBE": -6.2}}, "0.2 at.% more Pd": {"effective formation energy, eV": {"r²SCAN": 1.67, "PBEsol": 1.44, "RPBE": 1.4}, "log10 of its share of the sites at 400 °C": {"r²SCAN": -9.4, "PBEsol": -7.8, "RPBE": -7.5}}, "r²SCAN relaxation volume": -4.9, "in r²SCAN": {"parts": [{"part": "Pd vacancy", "neighbours": {"Al": "1 at 2.46, 3 at 2.51, 1 at 2.56, 3 at 2.64", "Pd": "3 at 2.92"}, "neighbours in the perfect cell": {"Al": "1 at 2.52, 3 at 2.57, 4 at 2.64", "Pd": "3 at 2.93"}, "neighbours' mean Bader charges": {"Al": 1.6, "Pd": -3.08}}]}, "structure": {"elements, in order": "Al81Pd53", "positions": [[0.0, 0.0724, -0.036], [0.0002, 2.435, 3.2741], [2.1101, 1.2169, 1.8153], [0.0, 0.0018, 5.1702], [0.0, 2.4352, 8.4999], [2.1055, 1.2196, 6.9864], [0.0, 0.004, 10.3334], [0.0001, 2.435, 13.7383], [2.0956, 1.2254, 12.1633], [-2.0462, 3.6169, -0.0368], [-2.1145, 6.0948, 3.3343], [0.0, 4.8719, 1.8151], [-2.1073, 3.6518, 5.1702], [-2.1067, 6.0873, 8.4955], [0.0, 4.8663, 6.9863], [-2.1054, 3.6508, 10.3334], [-2.1129, 6.0918, 13.6599], [0.0, 4.8548, 12.1632], [-4.2144, 7.3075, 0.0109], [-4.2147, 9.7326, 3.3342], [-2.1181, 8.5179, 1.8225], [-4.2186, 7.3052, 5.1588], [-4.2173, 9.7431, 8.4955], [-2.106, 8.5249, 6.9878], [-4.2174, 7.3059, 10.3277], [-4.2165, 9.7353, 13.6599], [-2.108, 8.5237, 12.1527], [4.2218, -0.0022, 0.0066], [4.2266, 2.4364, 3.3342], [6.327, 1.2282, 1.8225], [4.2117, 0.0035, 5.1514], [4.2162, 2.4336, 8.4955], [6.3269, 1.2141, 6.9878], [4.217, 0.0005, 10.3274], [4.2233, 2.4369, 13.6599], [6.3269, 1.2166, 12.1527], [2.0464, 3.6164, -0.036], [2.1144, 6.0948, 3.3342], [4.2195, 4.8712, 1.8285], [2.1073, 3.6518, 5.1702], [2.1067, 6.0873, 8.4955], [4.2171, 4.8699, 6.9912], [2.1056, 3.6508, 10.3334], [2.1132, 6.0919, 13.6599], [4.217, 4.8698, 12.1566], [0.0001, 7.31, 0.0065], [0.0001, 9.7408, 3.328], [2.1182, 8.5178, 1.8225], [0.0, 7.2984, 5.1513], [0.0, 9.7408, 8.4951], [2.106, 8.5249, 6.9878], [0.0001, 7.3045, 10.3274], [0.0001, 9.7408, 13.6603], [2.1082, 8.5237, 12.1528], [8.432, -0.0022, 0.0065], [8.4271, 2.4365, 3.3343], [10.5435, 1.2168, 1.8153], [8.442, 0.0036, 5.1514], [8.4376, 2.4336, 8.4955], [10.5483, 1.2196, 6.9864], [8.4368, 0.0005, 10.3274], [8.4304, 2.4369, 13.6599], [10.5583, 1.2254, 12.1634], [6.3269, 3.6489, 0.011], [6.3269, 6.0879, 3.3352], [8.4344, 4.8712, 1.8284], [6.3268, 3.6536, 5.1588], [6.3268, 6.088, 8.4974], [8.4366, 4.87, 6.9911], [6.3269, 3.6523, 10.3277], [6.3269, 6.0881, 13.6623], [8.4368, 4.8699, 12.1565], [4.2146, 7.3075, 0.011], [4.2147, 9.7326, 3.3343], [6.327, 8.5214, 1.8285], [4.2186, 7.3051, 5.1588], [4.2174, 9.7431, 8.4956], [6.3268, 8.5241, 6.9912], [4.2175, 7.3059, 10.3277], [4.2167, 9.7355, 13.66], [6.3269, 8.5244, 12.1566], [2.0976, 1.2241, 4.3298], [0.0, 2.4352, 5.9676], [2.1099, 1.2171, 9.5131], [0.0001, 2.4352, 11.1515], [2.1079, 1.2181, 14.6903], [-2.1043, 6.0584, 0.8141], [0.0, 4.8571, 4.3296], [-2.1055, 6.0855, 5.9711], [0.0001, 4.8714, 9.513], [-2.1075, 6.086, 11.138], [0.0002, 4.869, 14.6902], [-4.2412, 9.7595, 0.8142], [-2.1074, 8.524, 4.3494], [-4.2183, 9.745, 5.9712], [-2.1087, 8.5233, 9.5122], [-4.2189, 9.743, 11.1381], [-2.1119, 8.5214, 14.6797], [4.1901, 2.446, 0.8142], [6.3268, 1.2158, 4.3493], [4.2141, 2.4333, 5.9711], [6.3269, 1.2174, 9.5122], [4.2156, 2.435, 11.1381], [6.3269, 1.2211, 14.6798], [2.1045, 6.0582, 0.8142], [4.2162, 4.8694, 4.3516], [2.1054, 6.0856, 5.9712], [4.2179, 4.8704, 9.5131], [2.1076, 6.086, 11.1381], [4.2167, 4.8697, 14.6775], [0.0001, 9.7408, 0.8101], [2.1075, 8.524, 4.3494], [0.0, 9.7408, 5.97], [2.1088, 8.5233, 9.5122], [0.0, 9.7408, 11.1398], [2.1122, 8.5214, 14.6798], [8.4639, 2.4461, 0.8142], [10.5561, 1.2242, 4.3298], [8.4396, 2.4334, 5.9712], [10.544, 1.2171, 9.5131], [8.4383, 2.435, 11.1381], [10.5459, 1.2184, 14.6904], [6.327, 6.0879, 0.8157], [8.4374, 4.8694, 4.3516], [6.3268, 6.088, 5.9772], [8.4358, 4.8704, 9.513], [6.3269, 6.088, 11.1375], [8.4372, 4.8696, 14.6774], [4.2413, 9.7596, 0.8142], [6.3268, 8.5251, 4.3516], [4.2182, 9.745, 5.9712], [6.3269, 8.5232, 9.5131], [4.2189, 9.7429, 11.1382], [6.3269, 8.5247, 14.6775]]}}, {"defect": "Al on Pd's site", "stoichiometric": {"effective formation energy, eV": {"r²SCAN": 0.57, "PBEsol": 0.52, "RPBE": 0.48}, "log10 of its share of the sites at 400 °C": {"r²SCAN": -4.4, "PBEsol": -4.0, "RPBE": -3.7}}, "0.2 at.% more Al": {"effective formation energy, eV": {"r²SCAN": -0.01, "PBEsol": -0.11, "RPBE": -0.02}, "log10 of its share of the sites at 400 °C": {"r²SCAN": -2.7, "PBEsol": -3.1, "RPBE": -2.8}}, "0.2 at.% more Pd": {"effective formation energy, eV": {"r²SCAN": 1.57, "PBEsol": 1.3, "RPBE": 1.31}, "log10 of its share of the sites at 400 °C": {"r²SCAN": -6.8, "PBEsol": -5.0, "RPBE": -4.9}}, "r²SCAN relaxation volume": 4.7, "in r²SCAN": {"parts": [{"part": "Al on Pd's site", "neighbours": {"Al": "1 at 2.63, 1 at 2.66, 3 at 2.68, 3 at 2.80", "Pd": "3 at 2.77"}, "Bader charge": 0.06, "Bader volume": 17.0}]}, "structure": {"elements, in order": "Al82Pd53", "positions": [[0.0, -0.1107, -0.1191], [-0.0001, 2.4352, 3.3572], [2.2137, 1.1573, 1.8637], [-0.0001, -0.0048, 5.1815], [0.0, 2.4352, 8.493], [2.1106, 1.2166, 6.9927], [0.0, -0.0019, 10.321], [-0.0002, 2.4353, 13.5513], [2.1198, 1.2114, 12.1595], [-2.2047, 3.708, -0.1198], [-2.1351, 6.0992, 3.3457], [0.0001, 4.9913, 1.8638], [-2.1131, 3.6552, 5.1816], [-2.1076, 6.0882, 8.4992], [-0.0001, 4.8724, 6.9926], [-2.1106, 3.6538, 10.321], [-2.1134, 6.1033, 13.6597], [0.0, 4.883, 12.1594], [-4.2136, 7.308, 0.0141], [-4.2213, 9.7126, 3.3457], [-2.1019, 8.5271, 1.8294], [-4.2188, 7.3051, 5.1765], [-4.2171, 9.7419, 8.4993], [-2.106, 8.525, 6.9922], [-4.2163, 7.3066, 10.3242], [-4.2068, 9.7294, 13.6598], [-2.103, 8.5267, 12.1479], [4.2158, 0.0013, -0.0184], [4.2406, 2.4522, 3.3457], [6.3269, 1.2096, 1.8294], [4.2154, 0.0014, 5.1597], [4.2173, 2.434, 8.4992], [6.3268, 1.2142, 6.9922], [4.2183, -0.0002, 10.3159], [4.2333, 2.4314, 13.6597], [6.3269, 1.2108, 12.1479], [2.2047, 3.7083, -0.1195], [2.1351, 6.0993, 3.3457], [4.2227, 4.8732, 1.8304], [2.113, 3.6552, 5.1815], [2.1076, 6.0882, 8.4992], [4.2159, 4.8693, 6.9932], [2.1106, 3.6538, 10.3209], [2.1135, 6.1035, 13.6597], [4.2182, 4.8705, 12.1435], [0.0, 7.3033, -0.0186], [-0.0001, 9.7408, 3.3386], [2.1019, 8.5273, 1.8294], [-0.0001, 7.3029, 5.1598], [0.0, 9.7409, 8.4977], [2.1059, 8.525, 6.9922], [0.0, 7.3061, 10.3158], [-0.0001, 9.741, 13.6584], [2.103, 8.5267, 12.1479], [8.4378, 0.0012, -0.0184], [8.413, 2.4522, 3.3457], [10.4401, 1.1572, 1.8639], [8.4381, 0.0014, 5.1598], [8.4363, 2.434, 8.4993], [10.543, 1.2166, 6.9927], [8.4354, -0.0002, 10.3159], [8.4205, 2.4314, 13.6597], [10.5338, 1.2113, 12.1595], [6.3269, 3.6479, 0.0139], [6.3268, 6.088, 3.3395], [8.4311, 4.8732, 1.8304], [6.3268, 3.6538, 5.1765], [6.3268, 6.088, 8.495], [8.4377, 4.8693, 6.9932], [6.3268, 3.6509, 10.3242], [6.3269, 6.0881, 13.6344], [8.4356, 4.8705, 12.1435], [4.2137, 7.3081, 0.0141], [4.2212, 9.7125, 3.3457], [6.3269, 8.5175, 1.8305], [4.2186, 7.3052, 5.1766], [4.2171, 9.7419, 8.4993], [6.3268, 8.5255, 6.9932], [4.2163, 7.3066, 10.3243], [4.2069, 9.7292, 13.6598], [6.3269, 8.523, 12.1436], [0.0001, 2.4352, 0.7231], [2.0995, 1.223, 4.3435], [-0.0001, 2.4352, 5.9832], [2.112, 1.2158, 9.5136], [0.0, 2.4353, 11.1039], [2.0294, 1.2635, 14.7383], [-2.107, 6.0867, 0.814], [0.0, 4.8596, 4.3435], [-2.1049, 6.0865, 5.9744], [0.0, 4.874, 9.5135], [-2.1046, 6.087, 11.1444], [0.0, 4.779, 14.738], [-4.2179, 9.7431, 0.8141], [-2.109, 8.5232, 4.3545], [-4.2172, 9.7451, 5.9744], [-2.1102, 8.5225, 9.5163], [-4.2166, 9.7452, 11.1444], [-2.1077, 8.524, 14.6727], [4.2159, 2.4342, 0.814], [6.3268, 1.2176, 4.3545], [4.2145, 2.4324, 5.9744], [6.3268, 1.219, 9.5163], [4.2148, 2.432, 11.1444], [6.3269, 1.2163, 14.6728], [2.1071, 6.0869, 0.814], [4.2192, 4.8712, 4.3543], [2.1048, 6.0865, 5.9744], [4.2152, 4.8689, 9.5134], [2.1046, 6.087, 11.1444], [4.2534, 4.8909, 14.6624], [-0.0001, 9.7409, 0.8127], [2.1088, 8.5233, 4.3545], [-0.0001, 9.7409, 5.9746], [2.1102, 8.5225, 9.5163], [0.0, 9.7408, 11.1371], [2.1078, 8.524, 14.6727], [8.4379, 2.4342, 0.8141], [10.5541, 1.223, 4.3436], [8.4391, 2.4324, 5.9745], [10.5417, 1.2158, 9.5136], [8.4389, 2.432, 11.1444], [10.6241, 1.2632, 14.7381], [6.3269, 6.088, 0.8147], [8.4343, 4.8712, 4.3543], [6.3268, 6.088, 5.9774], [8.4385, 4.8689, 9.5134], [6.3269, 6.088, 11.1203], [8.4004, 4.8909, 14.6624], [4.218, 9.743, 0.8141], [6.3268, 8.5216, 4.3543], [4.2171, 9.7451, 5.9745], [6.3268, 8.5263, 9.5134], [4.2166, 9.7451, 11.1444], [6.3269, 8.4823, 14.6625]]}}, {"defect": "Pd on Al's site", "stoichiometric": {"effective formation energy, eV": {"r²SCAN": 2.45, "PBEsol": 2.37, "RPBE": 2.15}, "log10 of its share of the sites at 400 °C": {"r²SCAN": -16.7, "PBEsol": -16.1, "RPBE": -14.5}}, "0.2 at.% more Al": {"effective formation energy, eV": {"r²SCAN": 3.03, "PBEsol": 2.99, "RPBE": 2.65}, "log10 of its share of the sites at 400 °C": {"r²SCAN": -18.4, "PBEsol": -17.1, "RPBE": -15.4}}, "0.2 at.% more Pd": {"effective formation energy, eV": {"r²SCAN": 1.45, "PBEsol": 1.59, "RPBE": 1.32}, "log10 of its share of the sites at 400 °C": {"r²SCAN": -14.3, "PBEsol": -15.2, "RPBE": -13.3}}, "r²SCAN relaxation volume": 1.5, "in r²SCAN": {"parts": [{"part": "Pd on Al's site", "site's multiplicity and symmetry": "2, 3m.", "neighbours": {"Al": "3 at 2.65, 3 at 2.93", "Pd": "1 at 2.68, 1 at 2.76, 3 at 2.79"}, "Bader charge": -0.9, "Bader volume": 21.4}]}, "structure": {"elements, in order": "Al80Pd55", "positions": [[0.0, -0.0078, -0.0407], [1.958, 1.3047, 1.8767], [0.0, 0.0742, 5.0014], [-0.0001, 2.4352, 8.5008], [2.0958, 1.2252, 6.9992], [0.0, -0.0005, 10.3243], [0.0, 2.4351, 13.5983], [2.119, 1.2118, 12.1468], [-2.1157, 3.6567, -0.0408], [-2.0951, 6.1005, 3.3294], [0.0, 4.6962, 1.8768], [-2.0451, 3.616, 5.0022], [-2.1065, 6.0861, 8.4968], [0.0, 4.8555, 6.9993], [-2.1093, 3.653, 10.3243], [-2.1082, 6.0969, 13.6599], [0.0, 4.8819, 12.1468], [-4.2129, 7.3085, 0.0159], [-4.2001, 9.7466, 3.3294], [-2.1131, 8.5208, 1.8289], [-4.2199, 7.3045, 5.1633], [-4.2183, 9.744, 8.4968], [-2.124, 8.5146, 6.9929], [-4.219, 7.3049, 10.3201], [-4.2099, 9.737, 13.6599], [-2.1083, 8.5236, 12.1571], [4.2111, 0.0038, 0.0281], [4.2217, 2.4169, 3.3294], [6.3268, 1.2222, 1.829], [4.2332, -0.0089, 5.2031], [4.215, 2.434, 8.4969], [6.3268, 1.2349, 6.993], [4.2179, 0.0, 10.3248], [4.2252, 2.4301, 13.66], [6.3269, 1.2168, 12.1571], [2.1156, 3.6566, -0.0405], [2.0949, 6.1005, 3.3295], [4.2075, 4.8644, 1.8345], [2.0447, 3.6158, 5.0022], [2.1065, 6.0861, 8.4969], [4.2102, 4.8659, 6.989], [2.1094, 3.653, 10.3244], [2.1082, 6.0968, 13.66], [4.2171, 4.8699, 12.1547], [0.0, 7.2978, 0.028], [-0.0001, 9.7408, 3.3357], [2.113, 8.5208, 1.829], [0.0, 7.3234, 5.2032], [0.0, 9.7408, 8.4999], [2.124, 8.5146, 6.993], [0.0001, 7.3056, 10.3249], [0.0, 9.7408, 13.6665], [2.1083, 8.5236, 12.1571], [8.4424, 0.0038, 0.0281], [8.4319, 2.4169, 3.3294], [10.6955, 1.3048, 1.8767], [8.4205, -0.0089, 5.2032], [8.4387, 2.434, 8.4969], [10.5575, 1.225, 6.9993], [8.4359, 0.0, 10.325], [8.4284, 2.4301, 13.66], [10.5347, 1.2118, 12.1468], [6.3268, 3.647, 0.0159], [6.3268, 6.088, 3.3367], [8.446, 4.8645, 1.8344], [6.3268, 3.655, 5.1634], [6.3268, 6.088, 8.4899], [8.4434, 4.8661, 6.989], [6.3269, 3.6542, 10.3202], [6.3268, 6.088, 13.6588], [8.4367, 4.8699, 12.1546], [4.2128, 7.3085, 0.016], [4.2001, 9.7467, 3.3294], [6.3268, 8.535, 1.8344], [4.2198, 7.3045, 5.1632], [4.2184, 9.7439, 8.4968], [6.3269, 8.5321, 6.9889], [4.2191, 7.3049, 10.3202], [4.2098, 9.737, 13.6599], [6.3269, 8.5242, 12.1546], [-0.0002, 2.4352, 0.5825], [2.2091, 1.1599, 4.3988], [-0.0002, 2.4353, 6.0272], [2.1146, 1.2143, 9.5185], [0.0, 2.4352, 11.1194], [2.1414, 1.1988, 14.6534], [-2.1029, 6.0748, 0.8169], [0.0, 4.9859, 4.3989], [-2.1255, 6.0817, 5.9848], [0.0, 4.8769, 9.5185], [-2.1141, 6.0912, 11.1369], [0.0, 4.9079, 14.6534], [-4.2263, 9.7527, 0.8169], [-2.1061, 8.5248, 4.351], [-4.2318, 9.7298, 5.9848], [-2.1071, 8.5243, 9.5153], [-4.2177, 9.7347, 11.1369], [-2.1083, 8.5236, 14.6833], [4.2034, 2.4365, 0.817], [6.3269, 1.2142, 4.351], [4.2206, 2.4526, 5.9849], [6.3269, 1.2155, 9.5153], [4.2233, 2.4381, 11.137], [6.3268, 1.2168, 14.6833], [2.1028, 6.0748, 0.817], [4.2068, 4.864, 4.3515], [2.1254, 6.0817, 5.9849], [4.2183, 4.8706, 9.5133], [2.1142, 6.0912, 11.137], [4.2265, 4.8754, 14.6723], [-0.0001, 9.7407, 0.816], [2.106, 8.525, 4.351], [-0.0001, 9.7408, 5.9861], [2.1072, 8.5242, 9.5153], [0.0, 9.7408, 11.1441], [2.1083, 8.5235, 14.6833], [8.4502, 2.4365, 0.8169], [10.445, 1.1602, 4.3986], [8.433, 2.4527, 5.9849], [10.5391, 1.2143, 9.5185], [8.4305, 2.4381, 11.137], [10.5121, 1.1987, 14.6534], [6.3268, 6.088, 0.8193], [8.4467, 4.8641, 4.3515], [6.3267, 6.088, 5.9678], [8.4353, 4.8707, 9.5133], [6.3269, 6.088, 11.1362], [8.4271, 4.8753, 14.6722], [4.2262, 9.7527, 0.8169], [6.3268, 8.5359, 4.3515], [4.2317, 9.7298, 5.9848], [6.3269, 8.5227, 9.5133], [4.2178, 9.7347, 11.1369], [6.3268, 8.5132, 14.6722], [0.0007, 2.4352, 3.2639]]}}, {"defect": "Pd on Al's site", "stoichiometric": {"effective formation energy, eV": {"r²SCAN": 2.92, "PBEsol": 2.91, "RPBE": 2.62}, "log10 of its share of the sites at 400 °C": {"r²SCAN": -20.2, "PBEsol": -20.2, "RPBE": -18.0}}, "0.2 at.% more Al": {"effective formation energy, eV": {"r²SCAN": 3.51, "PBEsol": 3.54, "RPBE": 3.12}, "log10 of its share of the sites at 400 °C": {"r²SCAN": -21.9, "PBEsol": -21.1, "RPBE": -18.9}}, "0.2 at.% more Pd": {"effective formation energy, eV": {"r²SCAN": 1.93, "PBEsol": 2.14, "RPBE": 1.79}, "log10 of its share of the sites at 400 °C": {"r²SCAN": -17.8, "PBEsol": -19.2, "RPBE": -16.8}}, "r²SCAN relaxation volume": 2.8, "in r²SCAN": {"parts": [{"part": "Pd on Al's site", "site's multiplicity and symmetry": "1, -3m.", "neighbours": {"Pd": "3 at 2.65, 3 at 2.73", "Al": "3 at 2.75, 3 at 3.15"}, "Bader charge": -0.58, "Bader volume": 18.6}]}}, {"defect": "Al interstitial", "stoichiometric": {"effective formation energy, eV": {"r²SCAN": 0.62, "PBEsol": 0.47, "RPBE": 0.53}, "log10 of its share of the sites at 400 °C": {"r²SCAN": -4.0, "PBEsol": -2.9, "RPBE": -3.4}}, "0.2 at.% more Al": {"effective formation energy, eV": {"r²SCAN": 0.39, "PBEsol": 0.22, "RPBE": 0.33}, "log10 of its share of the sites at 400 °C": {"r²SCAN": -3.3, "PBEsol": -2.5, "RPBE": -3.0}}, "0.2 at.% more Pd": {"effective formation energy, eV": {"r²SCAN": 1.02, "PBEsol": 0.78, "RPBE": 0.87}, "log10 of its share of the sites at 400 °C": {"r²SCAN": -5.0, "PBEsol": -3.3, "RPBE": -3.8}}, "r²SCAN relaxation volume": 6.2, "in r²SCAN": {"parts": [{"part": "Al interstitial", "neighbours": {"Al": "6 at 2.70, 2 at 2.85", "Pd": "6 at 2.93"}, "Bader charge": 0.84, "Bader volume": 11.4}]}, "structure": {"elements, in order": "Al82Pd54", "positions": [[0.0, -0.0006, -0.2728], [0.0, 2.5811, 3.3647], [2.2369, 1.2906, 1.7985], [0.0002, 0.0002, 5.427], [0.0001, 2.4344, 8.5064], [2.1288, 1.2291, 6.9952], [0.0, 0.0001, 10.3241], [-0.0001, 2.4589, 13.6538], [2.1077, 1.2169, 12.1423], [-2.1, 3.6529, -0.0107], [-2.1101, 6.0878, 3.335], [0.0001, 4.8903, 1.8137], [-2.114, 3.6459, 5.1724], [-2.1093, 6.088, 8.5004], [0.0001, 4.8803, 7.002], [-2.1099, 3.6545, 10.3244], [-2.1142, 6.0843, 13.6587], [0.0002, 4.8737, 12.1515], [-4.2126, 7.3125, -0.011], [-4.0927, 9.6689, 3.3649], [-2.092, 8.5132, 1.8136], [-4.2268, 7.3049, 5.173], [-4.2187, 9.7414, 8.5067], [-2.1005, 8.5185, 7.0022], [-4.2169, 7.3041, 10.3243], [-4.1973, 9.7287, 13.6543], [-2.106, 8.5214, 12.1514], [4.214, -0.0083, -0.0112], [4.2353, 2.4459, 3.3486], [6.3267, 1.2162, 1.827], [4.2145, 0.0083, 5.1727], [4.2207, 2.4369, 8.4975], [6.3269, 1.2114, 6.9901], [4.2197, 0.0, 10.3247], [4.2264, 2.4398, 13.6463], [6.3269, 1.2172, 12.1481], [2.1006, 3.6535, -0.0109], [2.1103, 6.0877, 3.335], [4.2171, 4.8708, 1.8268], [2.114, 3.6459, 5.1729], [2.1093, 6.088, 8.5005], [4.2124, 4.8736, 6.9901], [2.1098, 3.6546, 10.3242], [2.1144, 6.0847, 13.659], [4.2176, 4.8707, 12.1481], [0.0, 7.3052, -0.0026], [-0.0002, 9.7416, 3.335], [2.0914, 8.5133, 1.8136], [-0.0002, 7.3058, 5.1958], [-0.0001, 9.7413, 8.5006], [2.1006, 8.5186, 7.0021], [0.0, 7.3057, 10.3228], [0.0001, 9.747, 13.6588], [2.1061, 8.5216, 12.1515], [8.4393, -0.0081, -0.0109], [8.4181, 2.4458, 3.3486], [10.4165, 1.2913, 1.7987], [8.4391, 0.0082, 5.1728], [8.4331, 2.4368, 8.4974], [10.5251, 1.229, 6.9952], [8.434, 0.0001, 10.3243], [8.4275, 2.4399, 13.6464], [10.546, 1.2168, 12.1424], [6.3268, 3.6528, -0.0343], [6.3266, 6.068, 3.3487], [8.4364, 4.8712, 1.8269], [6.3269, 3.6527, 5.165], [6.3269, 6.085, 8.4975], [8.4414, 4.8734, 6.99], [6.3268, 3.6529, 10.3257], [6.327, 6.0781, 13.6464], [8.436, 4.8706, 12.148], [4.2127, 7.3122, -0.0114], [4.0919, 9.6684, 3.3647], [6.3269, 8.3767, 1.7986], [4.2267, 7.305, 5.173], [4.2188, 9.7414, 8.5066], [6.3269, 8.5007, 6.9948], [4.2169, 7.3041, 10.3243], [4.1972, 9.7285, 13.6542], [6.3267, 8.5246, 12.1422], [-0.0006, 0.0012, 2.5751], [0.0011, 2.358, 0.8512], [2.0452, 1.1812, 4.3124], [0.0, 2.4516, 5.9917], [2.1107, 1.2188, 9.5133], [0.0, 2.4376, 11.1356], [2.1229, 1.226, 14.6566], [-2.1102, 6.0867, 0.8103], [0.0001, 4.892, 4.3571], [-2.1094, 6.088, 5.9754], [-0.0001, 4.8738, 9.5189], [-2.1089, 6.088, 11.1411], [0.0002, 4.8645, 14.6793], [-4.2828, 9.778, 0.8509], [-2.091, 8.513, 4.357], [-4.2038, 9.7333, 5.9922], [-2.1062, 8.5217, 9.519], [-4.2162, 9.7398, 11.136], [-2.1128, 8.5252, 14.6785], [4.2363, 2.4455, 0.8046], [6.3267, 1.2164, 4.3514], [4.214, 2.4333, 5.9705], [6.3267, 1.2176, 9.5079], [4.2203, 2.4369, 11.1298], [6.3267, 1.2172, 14.6731], [2.1103, 6.0871, 0.8104], [4.2168, 4.8713, 4.3516], [2.1094, 6.0881, 5.9755], [4.2177, 4.8706, 9.508], [2.1088, 6.0883, 11.1412], [4.2178, 4.8703, 14.6729], [-0.0003, 9.7422, 0.8103], [2.0904, 8.5127, 4.3569], [-0.0001, 9.7413, 5.9755], [2.1061, 8.5219, 9.5188], [0.0001, 9.7408, 11.1411], [2.1132, 8.5257, 14.6791], [8.4172, 2.4458, 0.8046], [10.6095, 1.1802, 4.3124], [8.44, 2.433, 5.9702], [10.5429, 1.2188, 9.5133], [8.4331, 2.4368, 11.1298], [10.5304, 1.225, 14.6569], [6.3268, 6.0668, 0.8047], [8.4367, 4.8713, 4.3516], [6.3268, 6.092, 5.9708], [8.4359, 4.8705, 9.5078], [6.3268, 6.0851, 11.1298], [8.4361, 4.8704, 14.673], [4.2828, 9.7779, 0.8507], [6.3269, 8.5971, 4.3133], [4.2038, 9.7332, 5.992], [6.3268, 8.5212, 9.5131], [4.216, 9.7398, 11.1358], [6.3267, 8.5066, 14.6565]]}}, {"defect": "Pd interstitial", "stoichiometric": {"effective formation energy, eV": {"r²SCAN": 0.6, "PBEsol": 0.48, "RPBE": 0.5}, "log10 of its share of the sites at 400 °C": {"r²SCAN": -3.9, "PBEsol": -3.0, "RPBE": -3.2}}, "0.2 at.% more Al": {"effective formation energy, eV": {"r²SCAN": 0.95, "PBEsol": 0.85, "RPBE": 0.8}, "log10 of its share of the sites at 400 °C": {"r²SCAN": -4.9, "PBEsol": -3.6, "RPBE": -3.7}}, "0.2 at.% more Pd": {"effective formation energy, eV": {"r²SCAN": 0.0, "PBEsol": 0.01, "RPBE": 0.0}, "log10 of its share of the sites at 400 °C": {"r²SCAN": -2.5, "PBEsol": -2.4, "RPBE": -2.5}}, "r²SCAN relaxation volume": 5.3, "in r²SCAN": {"parts": [{"part": "Pd interstitial", "neighbours": {"Al": "6 at 2.64, 2 at 2.71", "Pd": "6 at 3.00"}, "Bader charge": -1.48, "Bader volume": 20.4}]}, "structure": {"elements, in order": "Al81Pd55", "positions": [[0.0, 0.0001, -0.1246], [-0.0001, 2.5203, 3.3548], [2.1826, 1.2603, 1.8074], [0.0, -0.0001, 5.2869], [0.0, 2.4361, 8.5037], [2.1177, 1.2225, 6.996], [0.0, -0.0001, 10.3245], [-0.0001, 2.4453, 13.6529], [2.1098, 1.2181, 12.1452], [-2.1059, 3.6566, -0.0014], [-2.1082, 6.0884, 3.3325], [0.0, 4.8717, 1.8227], [-2.1138, 3.6519, 5.1637], [-2.109, 6.0879, 8.5001], [0.0, 4.881, 6.999], [-2.1094, 3.6534, 10.3245], [-2.1151, 6.0846, 13.6586], [0.0, 4.8704, 12.1528], [-4.2132, 7.3065, -0.0014], [-4.1442, 9.6983, 3.3549], [-2.108, 8.5226, 1.8227], [-4.2211, 7.3018, 5.1635], [-4.217, 9.7403, 8.5037], [-2.0998, 8.5178, 6.999], [-4.2175, 7.3049, 10.3245], [-4.2092, 9.7359, 13.653], [-2.109, 8.5232, 12.1528], [4.2195, -0.0045, -0.0013], [4.219, 2.4358, 3.3396], [6.3268, 1.2185, 1.8298], [4.2195, 0.0045, 5.1635], [4.2179, 2.4351, 8.4962], [6.3268, 1.2105, 6.9903], [4.2186, -0.0001, 10.3245], [4.2271, 2.4405, 13.65], [6.3268, 1.2175, 12.1489], [2.1058, 3.6566, -0.0014], [2.1081, 6.0885, 3.3325], [4.2187, 4.8699, 1.8298], [2.1137, 3.6519, 5.1636], [2.109, 6.0879, 8.5001], [4.2118, 4.8739, 6.9904], [2.1093, 3.6534, 10.3245], [2.1149, 6.0845, 13.6586], [4.2178, 4.8704, 12.1489], [-0.0001, 7.3056, 0.0152], [0.0, 9.7397, 3.3325], [2.1079, 8.5226, 1.8227], [-0.0001, 7.3055, 5.1772], [0.0, 9.7408, 8.5001], [2.0997, 8.5178, 6.999], [0.0, 7.3055, 10.3209], [-0.0001, 9.7478, 13.6586], [2.1089, 8.5232, 12.1528], [8.4341, -0.0046, -0.0013], [8.4348, 2.4358, 3.3396], [10.471, 1.2601, 1.8074], [8.4341, 0.0045, 5.1637], [8.4358, 2.4351, 8.4962], [10.536, 1.2225, 6.996], [8.435, -0.0001, 10.3245], [8.4265, 2.4405, 13.65], [10.5439, 1.218, 12.1453], [6.3268, 3.6528, -0.015], [6.3268, 6.0868, 3.3396], [8.4348, 4.8699, 1.8298], [6.3268, 3.6527, 5.1471], [6.3268, 6.088, 8.4962], [8.4418, 4.8738, 6.9904], [6.3268, 3.6527, 10.3281], [6.3267, 6.0774, 13.65], [8.4358, 4.8704, 12.1489], [4.2131, 7.3065, -0.0013], [4.1441, 9.6982, 3.3549], [6.3269, 8.4382, 1.8073], [4.221, 7.3019, 5.1635], [4.217, 9.7402, 8.5037], [6.3269, 8.5131, 6.996], [4.2175, 7.3049, 10.3245], [4.2091, 9.7358, 13.653], [6.3268, 8.5222, 12.1453], [0.0, 2.4211, 0.812], [2.0967, 1.2105, 4.3503], [0.0, 2.4485, 5.9879], [2.1092, 1.2177, 9.5125], [0.0, 2.4354, 11.1364], [2.1205, 1.2244, 14.661], [-2.1069, 6.0892, 0.8088], [0.0, 4.8791, 4.3538], [-2.1073, 6.0889, 5.9754], [0.0, 4.8713, 9.5189], [-2.1085, 6.0882, 11.1407], [-0.0001, 4.8773, 14.6714], [-4.2302, 9.7479, 0.8119], [-2.1014, 8.5188, 4.3538], [-4.2063, 9.7341, 5.9879], [-2.1081, 8.5226, 9.5189], [-4.2177, 9.7406, 11.1365], [-2.1031, 8.5198, 14.6715], [4.2254, 2.4396, 0.8084], [6.3269, 1.22, 4.3536], [4.2238, 2.4386, 5.9776], [6.3268, 1.2181, 9.5083], [4.2187, 2.4356, 11.1301], [6.3268, 1.2196, 14.6735], [2.1068, 6.0893, 0.8088], [4.22, 4.8692, 4.3535], [2.1072, 6.0889, 5.9755], [4.2183, 4.87, 9.5083], [2.1084, 6.0882, 11.1407], [4.2196, 4.8694, 14.6735], [-0.0001, 9.7384, 0.8088], [2.1013, 8.5188, 4.3539], [-0.0001, 9.7388, 5.9755], [2.108, 8.5226, 9.5189], [0.0, 9.7402, 11.1407], [2.1029, 8.5198, 14.6714], [8.4282, 2.4396, 0.8084], [10.557, 1.2105, 4.3503], [8.4298, 2.4386, 5.9776], [10.5445, 1.2176, 9.5125], [8.4349, 2.4356, 11.1301], [10.5331, 1.2244, 14.6611], [6.3268, 6.0793, 0.8084], [8.4336, 4.8691, 4.3535], [6.3268, 6.0811, 5.9776], [8.4353, 4.87, 9.5084], [6.3268, 6.0869, 11.1301], [8.434, 4.8694, 14.6735], [4.2301, 9.748, 0.812], [6.3268, 8.5373, 4.3503], [4.2063, 9.7341, 5.9879], [6.3268, 8.5229, 9.5125], [4.2176, 9.7406, 11.1365], [6.3268, 8.5099, 14.661], [0.0001, -0.0001, 2.5812]]}}], "run_times": ["r²SCAN relaxation of the crystal, and its stresses in each functional, in our DFT code (5 atoms): 66 s on 16 vCPUs (AMD EPYC).", "r²SCAN relaxation in our DFT code (135 atoms): 10 s on one H200.", "r²SCAN single point, with a search for lower electronic states, in our DFT code (135 atoms): 18 s on one H200.", "PBEsol single point, with a search for lower electronic states, in our DFT code (135 atoms): 13 s on one H200.", "RPBE single point, with a search for lower electronic states, in our DFT code (135 atoms): 13 s on one H200.", "r²SCAN vibrations in our DFT code, 2 runs (135 atoms): 12 to 13 s each on one H200.", "search for forms on a learned potential, 6 runs (134 to 136 atoms): 28 to 133 s each on 16 vCPUs (AMD EPYC, Intel Xeon).", "r²SCAN single points on proposed structures in our DFT code, 6 runs (134 to 136 atoms): 30 to 140 s each on 16 vCPUs (AMD EPYC, Intel Xeon).", "r²SCAN relaxation in our DFT code, 9 runs (134 to 136 atoms): 45 to 396 s each on 16 vCPUs (AMD EPYC, Intel Xeon).", "r²SCAN single point, with a search for lower electronic states, in our DFT code, 8 runs (134 to 136 atoms): 233 to 2,068 s each on 16 vCPUs (AMD EPYC, Intel Xeon).", "PBEsol single point, with a search for lower electronic states, in our DFT code, 8 runs (134 to 136 atoms): 143 to 1,151 s each on 16 vCPUs (AMD EPYC, Intel Xeon).", "RPBE single point, with a search for lower electronic states, in our DFT code, 8 runs (134 to 136 atoms): 131 to 1,554 s each on 16 vCPUs (AMD EPYC, Intel Xeon).", "r²SCAN vibrations, for some of the atoms, in our DFT code, 4 runs (134 to 136 atoms): 79 to 100 s each on one H100.", "r²SCAN vibrations, for some of the atoms, in our DFT code, 14 runs (134 to 136 atoms): 1,740 to 9,257 s each on 16 vCPUs (AMD EPYC, Intel Xeon)."]}